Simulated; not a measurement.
{"property": "how strain changes a point defect's energies", "host": "polar orthorhombic HfO2", "formula": "HfO2", "defect": "Mg on a site of Hf paired with an interstitial H", "symbol": "Mg_Hf–H_i", "method": "Plane-wave PAW DFT, in a supercell of 144 sites with one k-point away from Γ, Gaussian smearing of 0.01 eV and no symmetry, at 0 K and without vibrations, dispersion or spin–orbit coupling. Each charge starts from its own lowest site, structure and spin, which a search of many sites, rebonded shapes and random moves had found in r²SCAN and HSE06, without strain and with an older build. HSE06 relaxed the atoms to 0.005 eV/Å without strain, and to 0.01 at each strain of the series. DD-r²SCAN and r²SCAN each moved the atoms again, without strain. Each method has its own lattice and elastic constants, and its cutoff's middle is 510 eV in HSE06, 570 eV in DD-r²SCAN and 570 eV in r²SCAN. DD-r²SCAN is a dielectric-dependent global hybrid on r²SCAN, whose 21.2% of exact exchange is the inverse of r²SCAN's optical permittivity. Each relaxed cell was searched for lower electronic states. A strained one starts from the unstrained structure and magnetic order, so another form may come lower under strain. Dipoles come from the stress less the perfect supercell's, averaged over the defect's own symmetry. Charged formation energies have Kumagai and Oba's correction, with r²SCAN's static permittivity and its slope in the strain. Their dipoles take the band edge's own slope, in place of the program's estimated offset.", "known_error": "Against measurements, and as a share of their mean size, HSE06 missed the volumes of 12 dopants in Si, Ge, GaAs and diamond by 20% on average, the pressure shifts of 16 levels in Si, Ge, GaAs and InP by 19%, and the traceless dipoles of 6 defects in Si and diamond by 26%, with every clear sign right. Most of those levels' shifts are largely the band's own. No other host was checked, and so no oxide or nitride.", "definitions": "Strain and stress are positive in tension. The conventional cell's a lies along x and its b in the plane of x and y, and tensors are listed as xx, yy, zz, yz, xz and xy. The elastic dipole is minus the formation energy's slope in the strain, with the atoms' chemical potentials fixed. The relaxation volume is that energy's slope in the pressure, where 1 Å³ is 6.24 meV/GPa. It's the crystal's change of volume at a fixed number of sites. An atom's listed neighbours are only its nearest, and may leave out bonds that are over about a tenth longer. A charged defect's values depend on where its electrons go, and have the Fermi level tied to the valence band's top unless they name the conduction band. Where a strain splits either edge, dipoles and slopes take its mean, while the series takes the highest valence state and the lowest conduction one. Under biaxial strain the crystal is a film on the named plane with a free face, and under uniaxial stress a bar along the named direction with free sides, both by linear elasticity. The values hold only for the printed form and its copies under the host's symmetry. Any form on an unlike site or along an unlike bond wasn't strained, though it can lie close in energy and have slopes of the other sign.", "notes": ["At the charge -3: In the search this pair lay above its separated parts at every Fermi level, so it isn't bound, and would last only while they can't move.", "By the search it can also take the charge +1 and +2, at which it wasn't strained."], "host_crystal": {"space_group": "Pca2_1", "a_b_c_Å": {"HSE06": [5.245, 5.034, 5.061], "DD-r²SCAN": [5.226, 5.017, 5.043], "r²SCAN": [5.246, 5.03, 5.059]}, "volume_per_atom_Å3": {"HSE06": 11.14, "DD-r²SCAN": 11.02, "r²SCAN": 11.12}, "bulk_modulus_GPa": {"HSE06": 222, "DD-r²SCAN": 235, "r²SCAN": 223}, "elastic_constants_in_HSE06_GPa": {"C11": 384, "C12": 146, "C13": 108, "C22": 425, "C23": 134, "C33": 416, "C44": 100, "C55": 93, "C66": 137}, "band_gap_eV": {"HSE06": 6.09, "DD-r²SCAN": 6.9, "r²SCAN": 4.94}, "gap_under_pressure_meV_per_GPa": {"HSE06": 8.8, "DD-r²SCAN": 11.3, "r²SCAN": 11.1}, "dipole_to_add_per_unit_charge_for_the_conduction_band_in_HSE06_eV": [-0.1, 2.9, 3.4, 0.0, 0.0, 0.0]}, "states": [{"charge": -1, "net_spin_μB": 0, "structure_in_HSE06": {"point_group_within_0.1_Å": "1", "in_words": "One Mg has 6 O at 2.06 to 2.22 Å, 1 H at 2.20 Å and 1 O at 2.42 Å, and lies 0.19 Å from a site of Hf, which in the perfect crystal has 7 neighbours at a mean 2.15 Å. One H lies between the sites, with 1 O at 0.96 Å.", "nearest_atoms_Å": ["Mg 0.02 -1.09 0.19", "H -0.03 1.08 -0.21", "O -0.84 0.71 -0.59", "O -1.45 -1.95 1.34", "O 1.71 0.08 -0.65", "O 1.21 -2.36 1.38", "O 1.07 -2.38 -1.20", "O 0.51 0.06 1.99", "O -1.67 -2.01 -1.25"]}, "Bader_charges_and_volumes_in_HSE06": "Mg +1.77 e and 4.8 Å³; H +0.57 e and 1.6 Å³; the perfect host's Hf +2.78 e and 9.7 Å³; the perfect host's O -1.39 e and 11.9 Å³", "elastic_dipole_eV": {"HSE06": [0.6, 3.4, 4.8, -0.9, 0.9, -0.4], "DD-r²SCAN": [0.5, 3.3, 4.7, -0.9, 0.9, -0.5], "r²SCAN": [0.4, 3.1, 4.7, -0.9, 0.8, -0.5]}, "relaxation_volume_Å3": {"HSE06": 2.1, "DD-r²SCAN": 1.9, "r²SCAN": 1.9}, "relaxation_volume_with_the_Fermi_level_at_the_conduction_band_Å3": {"HSE06": 0.7, "DD-r²SCAN": 0.1, "r²SCAN": 0.2}, "slopes_of_the_formation_energy": {"meV_per_%_of_biaxial_strain": {"(0 0 1)": {"HSE06": -12, "DD-r²SCAN": -9, "r²SCAN": -7}}, "meV_per_%_of_strain_under_uniaxial_stress": {"[1 0 0]": {"HSE06": 12, "DD-r²SCAN": 13, "r²SCAN": 13}}}}, {"charge": -3, "net_spin_μB": 0, "structure_in_HSE06": {"point_group_within_0.1_Å": "1", "in_words": "One Mg has 6 O at 2.12 to 2.29 Å, and lies on a site of Hf, which in the perfect crystal has 7 neighbours at a mean 2.15 Å. One H lies between the sites, with 2 Hf at 1.97 Å, 4 O at 2.15 to 2.32 Å and 1 Hf at 2.55 Å. One O has 2 Hf at 2.06 to 2.18 Å, 1 H at 2.15 Å, 1 Mg at 2.15 Å and 1 Hf at 2.38 Å, and lies 0.64 Å from a site of O, which in the perfect crystal has 3 neighbours at a mean 2.10 Å.", "nearest_atoms_Å": ["Mg 0.58 -1.25 0.27", "O -0.63 0.02 -0.98", "H 0.04 1.21 0.68", "Hf 0.20 1.38 2.63", "Hf -1.88 1.30 0.26", "Hf 0.17 1.30 -2.38", "O 2.26 -0.27 -0.57", "O -0.89 -2.28 1.42", "O -0.94 2.95 1.50", "O 1.10 -0.33 2.15", "O 1.79 -2.71 1.46", "O 1.84 2.42 1.45", "O 1.64 -2.73 -1.12", "O -1.60 0.41 2.11", "Hf -2.30 -1.18 -2.19", "Hf 0.54 3.66 0.19"]}, "Bader_charges_and_volumes_in_HSE06": "Mg +1.77 e and 5.0 Å³; H -0.55 e and 5.6 Å³; O -1.42 e and 12.4 Å³", "elastic_dipole_eV": {"HSE06": [1.1, 13.1, 14.2, -1.4, -1.5, -0.7], "DD-r²SCAN": [1.4, 13.7, 14.9, -1.5, -1.7, -0.6], "r²SCAN": [1.4, 12.9, 14.5, -1.4, -1.6, -0.6]}, "relaxation_volume_Å3": {"HSE06": 6.5, "DD-r²SCAN": 6.7, "r²SCAN": 6.7}, "relaxation_volume_with_the_Fermi_level_at_the_conduction_band_Å3": {"HSE06": 2.3, "DD-r²SCAN": 1.2, "r²SCAN": 1.4}, "slopes_of_the_formation_energy": {"meV_per_%_of_biaxial_strain": {"(0 0 1)": {"HSE06": -59, "DD-r²SCAN": -61, "r²SCAN": -55}}, "meV_per_%_of_strain_under_uniaxial_stress": {"[1 0 0]": {"HSE06": 51, "DD-r²SCAN": 54, "r²SCAN": 50}}}}], "levels": [{"transition": "(-1/-3)", "above_the_valence_band_eV": {"HSE06": 4.52, "DD-r²SCAN": 4.95, "r²SCAN": 3.68}, "growth_of_its_distance_from_the_valence_band_meV_per_GPa": {"HSE06": 14, "DD-r²SCAN": 15, "r²SCAN": 15}, "growth_of_its_distance_from_the_conduction_band_meV_per_GPa": {"HSE06": -5, "DD-r²SCAN": -4, "r²SCAN": -4}}], "agreement_of_the_methods": "Each of the defect's volumes and slopes has 3 methods. Of the 9 that aren't close to zero, they agree on every sign, and their range is a median 9% of the largest size. They agree on the order of the charges' volumes.", "series_in_HSE06": {"hydrostatic_pressure": {"volume_change_%": [-1.5, 0.0, 1.5], "pressure_GPa": [3.48, 0.0, -3.15], "band_gap_eV": [6.121, 6.085, 6.062], "charge_-1": {"change_in_formation_energy_meV": [40, 0, -46], "mean_distance_from_Mg_to_its_6_nearest_O_Å": [2.139, 2.148, 2.157], "mean_distance_from_H_to_its_1_nearest_O_Å": [0.965, 0.965, 0.965]}, "charge_-3": {"change_in_formation_energy_meV": [139, 0, -136], "mean_distance_from_Mg_to_its_6_nearest_O_Å": [2.173, 2.182, 2.19], "mean_distance_from_H_to_its_2_nearest_Hf_Å": [1.962, 1.967, 1.972]}, "(-1/-3)_above_the_valence_band_eV": [4.566, 4.516, 4.471]}, "biaxial_strain_on_(0 0 1)": {"strain_%": [-2.0, -1.0, 0.0, 1.0, 2.0], "stress_GPa": [-10.51, -5.04, 0.0, 4.52, 8.34], "volume_change_per_unit_strain": 1.42, "band_gap_eV": [6.093, 6.098, 6.085, 6.081, 6.102], "rise_of_the_valence_top_beyond_its_mean_slope_meV": [17, -2, 0, -3, -18], "charge_-1": {"change_in_formation_energy_meV": [-35, 4, 0, -20, -51], "mean_distance_from_Mg_to_its_6_nearest_O_Å": [2.132, 2.14, 2.148, 2.155, 2.161], "mean_distance_from_H_to_its_1_nearest_O_Å": [0.965, 0.965, 0.965, 0.965, 0.965]}, "charge_-3": {"change_in_formation_energy_meV": [-5, 48, 0, -69, -142], "mean_distance_from_Mg_to_its_6_nearest_O_Å": [2.175, 2.178, 2.182, 2.185, 2.189], "mean_distance_from_H_to_its_2_nearest_Hf_Å": [1.972, 1.97, 1.967, 1.964, 1.962]}, "(-1/-3)_above_the_valence_band_eV": [4.531, 4.538, 4.516, 4.492, 4.471]}, "uniaxial_stress_along_[1 0 0]": {"strain_%": [-1.0, 0.0, 1.0], "stress_GPa": [-3.36, 0.0, 3.11], "volume_change_per_unit_strain": 0.54, "band_gap_eV": [6.071, 6.085, 6.102], "charge_-1": {"change_in_formation_energy_meV": [-15, 0, 9], "mean_distance_from_Mg_to_its_6_nearest_O_Å": [2.149, 2.148, 2.147], "mean_distance_from_H_to_its_1_nearest_O_Å": [0.965, 0.965, 0.965]}, "charge_-3": {"change_in_formation_energy_meV": [-57, 0, 42], "mean_distance_from_Mg_to_its_6_nearest_O_Å": [2.183, 2.182, 2.181], "mean_distance_from_H_to_its_2_nearest_Hf_Å": [1.964, 1.967, 1.971]}, "(-1/-3)_above_the_valence_band_eV": [4.495, 4.516, 4.532]}}, "run_times": ["HSE06 relaxation and search for lower states of the perfect supercell, in the DFT code (144 atoms): 43 s on one H200.", "HSE06 relaxation and search for lower states, in the DFT code, 2 runs (145 atoms): 38 to 39 s each on one H200.", "HSE06 relaxations and searches for lower states under strain of the perfect supercell, in the DFT code, 3 runs (144 atoms): 71 to 142 s each on one H200.", "HSE06 relaxations and searches for lower states under strain, in the DFT code, 2 runs (145 atoms): 258 to 270 s each on one H200.", "DD-r²SCAN relaxation and search for lower states of the perfect supercell, in the DFT code (144 atoms): 57 s on one H100.", "DD-r²SCAN relaxation and search for lower states, in the DFT code, 2 runs (145 atoms): 51 to 54 s each on one H200.", "r²SCAN relaxation and search for lower states of the perfect supercell, in the DFT code (144 atoms): 171 s on 16 vCPUs (AMD EPYC).", "r²SCAN relaxation and search for lower states, in the DFT code, 2 runs (145 atoms): 192 to 383 s each on 16 vCPUs (Intel Xeon)."]}